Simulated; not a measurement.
{"series": "Ag clusters on Si(100)-(2×1), with one H on each dimer atom", "what_changes": "the number of atoms", "about": "These values are gathered from the members' own records, and the series may have further members that aren't given here. A pair of members is compared in the methods that have both. The methods disagree on it if two put it in opposite orders, each by more than any stated margin, and it's otherwise too close to tell if one is within that margin. Signs are counted likewise. A percentage is null where the mean size is within the margin. Agreement between methods doesn't show that they're right.", "quantities": [{"quantity": "heaped less flat, for the whole cluster (positive if flat is lower), in eV", "methods_and_checks": ["Slab DFT in our DFT code, on the lowest flat and heaped clusters that a search with learned potentials and DFT found. Each semilocal method relaxed those, and any hybrid's or VASP's values are single points. A positive binding is a gain. One that breaks or much stretches a bond of the slab counts as reacted, and is used only where no other was found, or where most clusters react. A cluster is heaped if an atom sits on top of others, or stands over 1.2 Å above one and clearly further from the slab, so an upright one counts. Any other is called flat, and can be tilted, puckered or even three-dimensional. Either may be a saddle. This method missed our own marks against measurements. In r²SCAN+rVV10, dimers' binding on metals had a median error of 47% (0.09 eV; always guessing the measured median gives 34%), too strong in 6 of 14, with the right sign in 10 of 11 changes over 0.1 eV. Lone atoms' binding, nearly all on metals, had a median error of 26% (0.53 eV; always guessing the measured median gives 15%), too strong in 21 of 26, with the right sign in 48 of 62 changes over 0.1 eV. Whether the flat cluster of six is the lower gave the observed wetting in 50 of 59 pairs, and wrongly said 'wets' in 9 and 'does not wet' in 0, while guessing that metals alone are wetted gets 50. No nitride, silica or passivated face was among these. The search can miss a form's lowest cluster, and the slab, its mesh or a sheet's cell can be too small. A search of twice the effort from another seed, on 25 random pairs whose surface mostly stays intact, ended over 0.1 eV lower for 8 of 129 structures and as much higher for 1 (by at most 1.2 eV, or 11% of that one's binding against free atoms). It found 6 forms that the first hadn't, and missed 3. With a denser mesh (and a metal one layer thicker) or a wider sheet, the binding per atom of 12 clusters of four against free atoms moved by at most 0.09 eV (2%). Heaped less flat moved by at most 0.11 eV (10% of its mean size), but for one case whose new search missed the lowest heap, by 2.0 eV."], "members": [{"member": "2 atoms", "r²SCAN+rVV10": 0.29, "PBEsol": 0.43, "rev-vdW-DF2": 0.18, "HSE06+D3(BJ)": 0.23}, {"member": "3 atoms", "note": "Its flat form's atoms differ in height by 1.1 Å, so that form isn't a level layer.", "r²SCAN+rVV10": 0.06, "PBEsol": 0.29, "rev-vdW-DF2": -0.08}, {"member": "4 atoms", "note": "Its flat form's atoms differ in height by 0.9 Å, so that form isn't a level layer. A reacted structure lies 0.5 eV lower in r²SCAN+rVV10. Its own record lists doubts.", "r²SCAN+rVV10": 0.14, "PBEsol": 0.33, "rev-vdW-DF2": 0.03, "HSE06+D3(BJ)": 0.07}, {"member": "5 atoms", "note": "Its own record lists doubts.", "r²SCAN+rVV10": 0.28, "PBEsol": 0.49, "rev-vdW-DF2": 0.07}, {"member": "6 atoms", "note": "Its flat form's atoms differ in height by 1.3 Å, so that form isn't a level layer. A reacted structure lies 0.6 eV lower in r²SCAN+rVV10. Its own record lists doubts.", "r²SCAN+rVV10": -0.18, "PBEsol": 0.11, "rev-vdW-DF2": -0.33, "HSE06+D3(BJ)": -0.16}], "agreement": {"margin": 0.05, "all methods": {"on_each_member's_sign": {"agree": 2, "disagree": 2, "too_close_to_tell": 1}, "on_each_pair's_order": {"agree": 7, "disagree": 1, "too_close_to_tell": 2}}, "PBEsol against r²SCAN+rVV10": {"on_each_member's_sign": {"agree": 4, "disagree": 1}, "on_each_pair's_order": {"agree": 8, "disagree": 0, "too_close_to_tell": 2}, "mean_difference": 0.212, "mean_absolute_difference_as_percent_of_the_mean_size": 111.6, "mean_absolute_difference_in_changes_between_members_as_percent_of_their_mean_size": 29.3}, "rev-vdW-DF2 against r²SCAN+rVV10": {"on_each_member's_sign": {"agree": 3, "disagree": 1, "too_close_to_tell": 1}, "on_each_pair's_order": {"agree": 8, "disagree": 0, "too_close_to_tell": 2}, "mean_difference": -0.144, "mean_absolute_difference_as_percent_of_the_mean_size": 75.8, "mean_absolute_difference_in_changes_between_members_as_percent_of_their_mean_size": 20.7}, "HSE06+D3(BJ) against r²SCAN+rVV10": {"on_each_member's_sign": {"agree": 3, "disagree": 0}, "on_each_pair's_order": {"agree": 3, "disagree": 0}, "mean_difference": -0.0367, "mean_absolute_difference_as_percent_of_the_mean_size": 24.6, "mean_absolute_difference_in_changes_between_members_as_percent_of_their_mean_size": 19.1}}}, {"quantity": "binding of the last atom, against a lone adatom, in eV", "methods_and_checks": ["Slab DFT in our DFT code, on the lowest flat and heaped clusters that a search with learned potentials and DFT found. Each semilocal method relaxed those, and any hybrid's or VASP's values are single points. A positive binding is a gain. One that breaks or much stretches a bond of the slab counts as reacted, and is used only where no other was found, or where most clusters react. A cluster is heaped if an atom sits on top of others, or stands over 1.2 Å above one and clearly further from the slab, so an upright one counts. Any other is called flat, and can be tilted, puckered or even three-dimensional. Either may be a saddle. This method missed our own marks against measurements. In r²SCAN+rVV10, dimers' binding on metals had a median error of 47% (0.09 eV; always guessing the measured median gives 34%), too strong in 6 of 14, with the right sign in 10 of 11 changes over 0.1 eV. Lone atoms' binding, nearly all on metals, had a median error of 26% (0.53 eV; always guessing the measured median gives 15%), too strong in 21 of 26, with the right sign in 48 of 62 changes over 0.1 eV. Whether the flat cluster of six is the lower gave the observed wetting in 50 of 59 pairs, and wrongly said 'wets' in 9 and 'does not wet' in 0, while guessing that metals alone are wetted gets 50. No nitride, silica or passivated face was among these. The search can miss a form's lowest cluster, and the slab, its mesh or a sheet's cell can be too small. A search of twice the effort from another seed, on 25 random pairs whose surface mostly stays intact, ended over 0.1 eV lower for 8 of 129 structures and as much higher for 1 (by at most 1.2 eV, or 11% of that one's binding against free atoms). It found 6 forms that the first hadn't, and missed 3. With a denser mesh (and a metal one layer thicker) or a wider sheet, the binding per atom of 12 clusters of four against free atoms moved by at most 0.09 eV (2%). Heaped less flat moved by at most 0.11 eV (10% of its mean size), but for one case whose new search missed the lowest heap, by 2.0 eV."], "members": [{"member": "2 atoms", "r²SCAN+rVV10": 0.8, "PBEsol": 0.5, "rev-vdW-DF2": 0.8, "HSE06+D3(BJ)": 0.8}, {"member": "3 atoms", "note": "Its flat form's atoms differ in height by 1.1 Å, so that form isn't a level layer.", "r²SCAN+rVV10": 0.55, "PBEsol": 0.47, "rev-vdW-DF2": 0.45}, {"member": "4 atoms", "note": "Its flat form's atoms differ in height by 0.9 Å, so that form isn't a level layer. A reacted structure lies 0.5 eV lower in r²SCAN+rVV10. Its own record lists doubts.", "r²SCAN+rVV10": 1.11, "PBEsol": 0.83, "rev-vdW-DF2": 1.03}, {"member": "5 atoms", "note": "Its own record lists doubts.", "r²SCAN+rVV10": 0.91, "PBEsol": 0.79, "rev-vdW-DF2": 0.7}, {"member": "6 atoms", "note": "Its flat form's atoms differ in height by 1.3 Å, so that form isn't a level layer. A reacted structure lies 0.6 eV lower in r²SCAN+rVV10. Its own record lists doubts.", "r²SCAN+rVV10": 0.8, "PBEsol": 0.4, "rev-vdW-DF2": 1.0}], "agreement": {"margin": 0.05, "all methods": {"on_each_member's_sign": {"agree": 5, "disagree": 0}, "on_each_pair's_order": {"agree": 3, "disagree": 4, "too_close_to_tell": 3}}, "PBEsol against r²SCAN+rVV10": {"on_each_member's_sign": {"agree": 5, "disagree": 0}, "on_each_pair's_order": {"agree": 6, "disagree": 1, "too_close_to_tell": 3}, "mean_difference": -0.236, "mean_absolute_difference_as_percent_of_the_mean_size": 28.3, "mean_absolute_difference_in_changes_between_members_as_percent_of_their_mean_size": 66.7}, "rev-vdW-DF2 against r²SCAN+rVV10": {"on_each_member's_sign": {"agree": 5, "disagree": 0}, "on_each_pair's_order": {"agree": 6, "disagree": 2, "too_close_to_tell": 2}, "mean_difference": -0.038, "mean_absolute_difference_as_percent_of_the_mean_size": 14.1, "mean_absolute_difference_in_changes_between_members_as_percent_of_their_mean_size": 74.8}}}, {"quantity": "energy per atom over the bulk metal, in eV", "methods_and_checks": ["Slab DFT in our DFT code, on the lowest flat and heaped clusters that a search with learned potentials and DFT found. Each semilocal method relaxed those, and any hybrid's or VASP's values are single points. A positive binding is a gain. One that breaks or much stretches a bond of the slab counts as reacted, and is used only where no other was found, or where most clusters react. A cluster is heaped if an atom sits on top of others, or stands over 1.2 Å above one and clearly further from the slab, so an upright one counts. Any other is called flat, and can be tilted, puckered or even three-dimensional. Either may be a saddle. This method missed our own marks against measurements. In r²SCAN+rVV10, dimers' binding on metals had a median error of 47% (0.09 eV; always guessing the measured median gives 34%), too strong in 6 of 14, with the right sign in 10 of 11 changes over 0.1 eV. Lone atoms' binding, nearly all on metals, had a median error of 26% (0.53 eV; always guessing the measured median gives 15%), too strong in 21 of 26, with the right sign in 48 of 62 changes over 0.1 eV. Whether the flat cluster of six is the lower gave the observed wetting in 50 of 59 pairs, and wrongly said 'wets' in 9 and 'does not wet' in 0, while guessing that metals alone are wetted gets 50. No nitride, silica or passivated face was among these. The search can miss a form's lowest cluster, and the slab, its mesh or a sheet's cell can be too small. A search of twice the effort from another seed, on 25 random pairs whose surface mostly stays intact, ended over 0.1 eV lower for 8 of 129 structures and as much higher for 1 (by at most 1.2 eV, or 11% of that one's binding against free atoms). It found 6 forms that the first hadn't, and missed 3. With a denser mesh (and a metal one layer thicker) or a wider sheet, the binding per atom of 12 clusters of four against free atoms moved by at most 0.09 eV (2%). Heaped less flat moved by at most 0.11 eV (10% of its mean size), but for one case whose new search missed the lowest heap, by 2.0 eV."], "members": [{"member": "2 atoms", "r²SCAN+rVV10": 1.58, "PBEsol": 1.33, "rev-vdW-DF2": 1.37}, {"member": "3 atoms", "note": "Its flat form's atoms differ in height by 1.1 Å, so that form isn't a level layer.", "r²SCAN+rVV10": 1.52, "PBEsol": 1.26, "rev-vdW-DF2": 1.35}, {"member": "4 atoms", "note": "Its flat form's atoms differ in height by 0.9 Å, so that form isn't a level layer. A reacted structure lies 0.5 eV lower in r²SCAN+rVV10. Its own record lists doubts.", "r²SCAN+rVV10": 1.36, "PBEsol": 1.13, "rev-vdW-DF2": 1.2}, {"member": "5 atoms", "note": "Its own record lists doubts.", "r²SCAN+rVV10": 1.3, "PBEsol": 1.06, "rev-vdW-DF2": 1.17}, {"member": "6 atoms", "note": "Its flat form's atoms differ in height by 1.3 Å, so that form isn't a level layer. A reacted structure lies 0.6 eV lower in r²SCAN+rVV10. Its own record lists doubts.", "r²SCAN+rVV10": 1.28, "PBEsol": 1.08, "rev-vdW-DF2": 1.1}], "agreement": {"margin": 0.04, "all methods": {"on_each_member's_sign": {"agree": 5, "disagree": 0}, "on_each_pair's_order": {"agree": 7, "disagree": 0, "too_close_to_tell": 3}}, "PBEsol against r²SCAN+rVV10": {"on_each_member's_sign": {"agree": 5, "disagree": 0}, "on_each_pair's_order": {"agree": 9, "disagree": 0, "too_close_to_tell": 1}, "mean_difference": -0.236, "mean_absolute_difference_as_percent_of_the_mean_size": 16.8, "mean_absolute_difference_in_changes_between_members_as_percent_of_their_mean_size": 17.1}, "rev-vdW-DF2 against r²SCAN+rVV10": {"on_each_member's_sign": {"agree": 5, "disagree": 0}, "on_each_pair's_order": {"agree": 7, "disagree": 0, "too_close_to_tell": 3}, "mean_difference": -0.17, "mean_absolute_difference_as_percent_of_the_mean_size": 12.1, "mean_absolute_difference_in_changes_between_members_as_percent_of_their_mean_size": 22.0}}}]}